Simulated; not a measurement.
{"material": "P2₁/m TaS₃(10-1) on C2/c PrNbO₄(22-1)", "family": "metals on semiconductors and insulators", "design": {"substrate": "PrNbO4", "film": "TaS3", "fit": 1}, "method": "One abrupt interface between two stoichiometric slabs in vacuum, at 0 K, with the film strained to the substrate. Indices are on the axes of each space group's standard setting. Each crystal was relaxed beforehand in r²SCAN+rVV10 in VASP. The learned potential PET-MAD ranked its faces and endings, and with D3 chose the arrangement, and but for magnetic metals and some other magnets set the film's thinning and inner displacements and each slab's far face, which DFT holds as they are. r²SCAN+rVV10 in our DFT code (PAW, 480 eV, dipole correction) relaxed up to 6 Å on each side of the interface, and the same atoms of each slab alone, for up to three pairs of endings. The values are those of the pair with the highest work of separation less the cost of its two cuts, which is the potential's less what the bare slabs gain in DFT. Band edges are those of the unstrained bulk crystals in HSE06, plus any spin–orbit shift from r²SCAN in VASP, lined up by the atoms' potentials in each slab's middle, and followed to the interface along any field there.", "check_against_measurements": {"summary": "The barriers were compared with published measurements on 249 pairs, whatever face was measured and with a pair's two barriers related by its measured gap, and were 0.45 eV off for electrons and 0.53 for holes (root mean square), with the largest misses on wide gaps. Their differences between two substrates under one metal beat predicting none, though for electrons only narrowly without the gaps of over 5 eV, but those between two metals on one substrate didn't: they were 0.44 eV off against 0.38, though 70% of those measured at 0.2 eV or more had the right sign. The works were compared with those of 62 pairs, mostly from liquid drops on ceramics or glass and then raised by 28% (the median by which the solid metals' calculated surface energies exceed their liquids' measured surface tensions), and were 0.76 J/m² too high on average, most of all on nitrides, SiC and diamond, and their differences were worse than predicting none (1.04 against 0.54 J/m²). The dipole is unchecked. Where two metals' barriers were calculated to differ by 0.65 eV or more, the measured difference was typically a third of that, so a ranking of metals is the calculation's, and may not hold in real contacts. The 25 electron barriers that were calculated at 0.6 eV or less, with 1.5 eV or more for holes, were 0.5 eV too low on average. About a fifth of the library was added after this comparison: most of its magnets, ordered alloys and semimetals, every crystal of over 24 atoms, and those with Pr, Nd or a noble gas. Eleven electron barriers with those metals, seven of them Cr's, were then 0.77 eV off, or 0.43 without Cr on BN, which was 2.2 eV too low. Three more were stopped unfinished.", "properties": {"electron barrier": {"bar": "missed, with an error in a change of substrate of 0.63 eV, against a bar of 0.40 and 1.31 for predicting no change", "least_change_taken_as_resolved": "0.65 eV"}, "hole barrier": {"bar": "missed, with an error in a change of substrate of 0.80 eV, against a bar of 0.40 and 1.71 for predicting no change", "least_change_taken_as_resolved": "0.8 eV"}}, "failed": {"a barrier's change between two metals on one substrate": "an error of 0.44 eV, against a bar of 0.40 and 0.38 for predicting no change", "work of separation": "an error in a change of 1.04 J/m², against a bar of 0.45 and 0.54 for predicting no change"}}, "known_limit": "Against measurements of liquid metals on crystals with a gap, this method's works of separation did worse than predicting no change. They are those of ideal, clean faces, and can be many times the measured ones, above all on diamond, SiC and nitrides.", "warnings": ["The 4f electrons of Pr are held in the core, as for a trivalent atom, by pslibrary's PAW files with an added f projector that was set by agreement with VASP.", "In real PrNbO₄, 4f levels can lie inside this gap, which may then be narrower by over 1 eV, with a higher valence edge, and neither code has them.", "Nothing tests how far the two crystals would react in time, or whether this interface could be grown. Other faces, endings or oxygen contents can give very different values."], "substrate": {"formula": "PrNbO4", "space_group": "C2/c", "lattice_lengths_A": [7.299, 11.378, 5.19], "face": "(22-1)", "cells_in_the_ending": 1, "outer_planes_before_relaxing": "O, O₃ at 1.1 Å, Pr₂Nb₂ at 1.7 Å, O₃ at 2.3 Å", "on_the_relaxed_bare_face": "each element's outermost atom lies at a depth of 0.0 Å for O, 1.6 Å for Nb and 1.8 Å for Pr", "hse06_gap_eV": 5.24, "r2scan_rvv10_gap_without_spin_orbit_coupling_eV": 4.17, "spin_orbit_coupling_included": true, "bare_ionisation_energy_eV": 7.8, "bare_electron_affinity_eV": 2.56}, "film": {"formula": "TaS3", "space_group": "P2_1/m", "lattice_lengths_A": [9.538, 3.348, 14.719], "face": "(10-1)", "cells_in_the_ending": 1, "outer_planes_before_relaxing": "S, S₃ at 0.7 Å, S at 1.0 Å, S at 1.4 Å", "on_the_relaxed_bare_face": "each element's outermost atom lies at a depth of 0.0 Å for S and 1.9 Å for Ta", "note": "The lattice lengths are the unstrained crystal's, and the bare levels the strained film's.", "bare_work_function_eV": 4.85}, "fit": "2 cells of TaS₃(10-1) on 2 of PrNbO₄(22-1), with [010] along [1-10], in 105.4 Å² and 240 atoms; the film is strained by +5.0% and +0.3% in the plane and −1.2% along its normal", "values": {"electron_barrier_eV": 2.35, "hole_barrier_eV": 2.89, "work_of_separation_J_per_m2": 0.39, "shortest_distance_across_A": 2.28, "interface_dipole_eV": -0.06}, "standard_errors": {}, "definitions": {"electron_barrier_eV": "The substrate's conduction edge less the Fermi level.", "hole_barrier_eV": "The Fermi level less the substrate's valence edge.", "work_of_separation_J_per_m2": "The energy to part the interface into two relaxed slabs, with the film still strained.", "shortest_distance_across_A": "The shortest distance between an atom of the substrate and one of the film.", "interface_dipole_eV": "How far joining raises the film's levels against the substrate's, from where a common vacuum level puts them."}, "search": ["the learned potential PET-MAD, with D3's dispersion, relaxed 32 placings, and has a work of separation of 0.45 J/m² for this one", "PrNbO₄ ends, before relaxing and in one cell of its face, in O, O₃ at 1.1 Å, Pr₂Nb₂ at 1.7 Å, O₃ at 2.3 Å", "TaS₃ ends, before relaxing and in one cell of its face, in S, S₃ at 0.7 Å, S at 1.0 Å, S at 1.4 Å", "the potential has no spin, and was given La in place of Pr"], "other_endings": [], "bonding": "shortest distance across 2.28 Å (S–O, the film's atom first); contacts within 1.17 times their covalent radii and 0.7 Å of both atoms' shortest: S–Pr 0.9 per nm² at 3.09 Å", "structure": {"cell_A": [[6.759, 0.0, 0.0], [-0.474, 15.598, 0.0], [0.0, 0.0, 50.4]], "symbols": "O O O O Nb Pr Pr Nb O O O O O O O O Nb Pr Pr Nb O O O O O O O O Nb Pr Pr Nb O O O O O O O O Nb Pr Pr Nb O O O O O O O O Nb Pr Pr Nb O O O O O O O O Nb Pr Pr Nb O O O O O O O O Nb Pr Pr Nb O O O O O O O O Nb Pr Pr Nb O O O O O O O O Nb Pr Pr Nb O O O O O O O O Nb Pr Pr Nb O O O O O O O O Nb Pr Pr Nb O O O O O O O O Nb Pr Pr Nb O O O O S S S S S S Ta Ta Ta S S S S S S Ta Ta Ta S S S S S S S S S S S S Ta Ta Ta S S S S S S Ta Ta Ta S S S S S S S S S S S S Ta Ta Ta S S S S S S Ta Ta Ta S S S S S S S S S S S S Ta Ta Ta S S S S S S Ta Ta Ta S S S S S S", "substrate_atoms": 144, "positions_from_the_learned_potential_A": [[1.02, 5.95, 7.12], [6.24, 0.71, 8.04], [3.72, 6.45, 8.19], [3.68, 1.98, 8.34], [4.6, 0.34, 8.74], [1.32, 2.09, 8.81], [4.6, 4.28, 8.86], [1.4, 6.05, 8.81], [2.26, 4.34, 9.21], [2.06, 0.06, 9.51], [6.43, 5.66, 9.54], [6.09, 2.66, 10.12], [4.58, 7.86, 10.57], [4.19, 4.61, 11.13], [1.89, 2.53, 11.16], [1.67, 5.93, 11.52], [2.47, 4.25, 11.79], [5.97, 6.25, 11.85], [2.82, 0.37, 11.93], [6.27, 2.35, 11.95], [0.35, 0.68, 12.36], [0.12, 4.04, 12.57], [4.56, 2.08, 12.57], [3.99, 6.66, 13.27], [2.69, 4.02, 13.62], [2.36, 0.85, 14.28], [-0.17, 6.6, 14.28], [6.55, 2.22, 14.55], [0.63, 0.53, 14.86], [4.09, 2.49, 14.96], [0.73, 4.44, 15.0], [4.19, 6.39, 15.1], [5.03, 4.71, 15.41], [5.0, 0.32, 15.68], [2.47, 6.07, 15.68], [2.14, 2.9, 16.34], [0.84, 0.27, 16.69], [0.27, 4.9, 17.35], [4.74, 2.85, 17.35], [4.46, 6.26, 17.62], [5.3, 4.58, 17.93], [2.01, 6.53, 18.02], [5.64, 0.68, 18.07], [2.34, 2.64, 18.16], [3.18, 0.95, 18.48], [2.91, 4.37, 18.75], [0.62, 2.32, 18.75], [0.05, 6.95, 19.41], [5.5, 4.31, 19.75], [5.18, 1.04, 20.49], [2.61, 6.92, 20.45], [2.62, 2.46, 20.7], [3.46, 0.81, 21.16], [0.16, 2.75, 21.11], [3.54, 4.72, 21.16], [0.29, 6.71, 21.24], [1.06, 5.01, 21.53], [1.07, 0.58, 21.95], [5.32, 6.37, 21.83], [4.9, 3.1, 22.39], [3.61, 0.5, 22.98], [3.06, 5.34, 23.42], [0.89, 3.08, 23.46], [0.52, 6.63, 23.75], [1.32, 4.88, 24.07], [4.9, 6.73, 24.13], [1.63, 1.1, 24.42], [5.1, 2.87, 24.23], [5.97, 1.22, 24.61], [5.8, 4.56, 24.74], [3.44, 2.64, 24.87], [1.72, 4.85, 25.77], [0.79, 13.75, 7.12], [6.0, 8.51, 8.04], [3.49, 14.25, 8.19], [3.45, 9.78, 8.34], [4.37, 8.14, 8.74], [1.08, 9.89, 8.81], [4.36, 12.08, 8.86], [1.17, 13.85, 8.81], [2.02, 12.14, 9.21], [1.83, 7.86, 9.51], [6.19, 13.46, 9.54], [5.86, 10.46, 10.12], [4.82, 0.06, 10.57], [3.95, 12.41, 11.13], [1.65, 10.33, 11.16], [1.44, 13.73, 11.52], [2.23, 12.05, 11.79], [5.73, 14.05, 11.85], [2.59, 8.17, 11.93], [6.04, 10.15, 11.95], [0.11, 8.48, 12.36], [-0.12, 11.84, 12.57], [4.32, 9.88, 12.57], [3.75, 14.46, 13.27], [2.45, 11.82, 13.62], [2.12, 8.65, 14.28], [-0.41, 14.4, 14.28], [6.31, 10.02, 14.55], [0.4, 8.33, 14.86], [3.86, 10.29, 14.96], [0.5, 12.24, 15.0], [3.96, 14.19, 15.1], [4.8, 12.51, 15.41], [4.76, 8.12, 15.68], [2.23, 13.87, 15.68], [1.9, 10.7, 16.34], [0.6, 8.07, 16.69], [0.03, 12.7, 17.35], [4.5, 10.65, 17.35], [4.23, 14.06, 17.62], [5.07, 12.38, 17.93], [1.77, 14.33, 18.02], [5.4, 8.48, 18.07], [2.11, 10.44, 18.16], [2.95, 8.75, 18.48], [2.67, 12.17, 18.75], [0.38, 10.12, 18.75], [-0.19, 14.75, 19.41], [5.27, 12.11, 19.75], [4.92, 8.91, 20.44], [2.4, 14.74, 20.48], [2.39, 10.32, 20.66], [3.2, 8.64, 21.05], [-0.09, 10.6, 21.11], [3.3, 12.56, 21.24], [0.01, 14.53, 21.25], [0.83, 12.87, 21.58], [0.87, 8.44, 21.83], [5.1, 14.14, 22.0], [4.68, 10.92, 22.47], [3.41, 8.33, 22.88], [2.84, 13.11, 23.55], [0.67, 10.89, 23.45], [0.29, 14.43, 24.13], [1.1, 12.66, 24.22], [4.68, 14.5, 24.34], [1.45, 8.88, 24.26], [4.91, 10.61, 24.3], [5.85, 8.99, 24.67], [5.55, 12.28, 24.89], [3.3, 10.19, 25.02], [1.53, 12.35, 25.87], [0.23, 3.07, 43.28], [5.19, 8.57, 42.65], [5.09, 11.55, 42.54], [5.25, 5.7, 42.4], [5.07, 13.61, 42.25], [0.25, 1.47, 41.98], [5.31, 3.27, 41.41], [0.14, 7.3, 41.42], [0.01, 12.38, 40.84], [0.07, 9.85, 40.22], [0.24, 4.47, 40.06], [-0.05, 14.74, 39.75], [5.19, 7.31, 39.53], [5.36, 1.96, 39.19], [5.08, 12.18, 39.03], [5.14, 9.64, 38.41], [4.99, 14.81, 37.88], [0.29, 3.18, 37.84], [5.34, 5.01, 37.32], [0.09, 8.44, 36.98], [0.36, 0.78, 36.83], [0.06, 10.5, 36.73], [-0.05, 13.52, 36.65], [5.36, 3.43, 35.99], [0.16, 6.37, 34.42], [5.09, 11.89, 33.76], [4.99, 14.89, 33.67], [5.16, 9.03, 33.58], [5.43, 1.36, 33.43], [0.18, 4.8, 33.09], [5.23, 6.62, 32.57], [0.05, 10.6, 32.53], [0.38, 0.16, 32.0], [-0.03, 13.21, 31.37], [0.16, 7.84, 31.22], [0.34, 2.44, 30.81], [5.09, 10.65, 30.66], [5.27, 5.34, 30.38], [4.98, 15.53, 30.17], [5.03, 13.0, 29.58], [5.39, 2.4, 28.93], [0.22, 6.49, 29.02], [5.26, 8.3, 28.36], [-0.05, 11.75, 28.21], [0.28, 4.03, 28.08], [-0.07, 13.79, 27.85], [0.37, 1.14, 27.64], [5.3, 6.59, 27.2], [3.61, 3.07, 43.28], [1.81, 8.57, 42.65], [1.71, 11.55, 42.54], [1.87, 5.7, 42.4], [1.69, 13.61, 42.25], [3.63, 1.47, 41.98], [1.93, 3.27, 41.41], [3.52, 7.3, 41.42], [3.39, 12.38, 40.84], [3.45, 9.85, 40.22], [3.62, 4.47, 40.06], [3.33, 14.74, 39.75], [1.81, 7.31, 39.53], [1.98, 1.96, 39.19], [1.7, 12.18, 39.03], [1.76, 9.64, 38.41], [1.61, 14.81, 37.88], [3.67, 3.18, 37.84], [1.96, 5.01, 37.32], [3.47, 8.44, 36.98], [3.74, 0.78, 36.83], [3.44, 10.5, 36.73], [3.33, 13.52, 36.65], [1.98, 3.43, 35.99], [3.54, 6.37, 34.42], [1.71, 11.89, 33.76], [1.61, 14.89, 33.67], [1.78, 9.03, 33.58], [2.05, 1.36, 33.43], [3.56, 4.8, 33.09], [1.85, 6.62, 32.57], [3.43, 10.6, 32.53], [3.76, 0.16, 32.0], [3.33, 13.21, 31.37], [3.55, 7.84, 31.22], [3.73, 2.44, 30.81], [1.72, 10.67, 30.67], [1.9, 5.32, 30.38], [1.6, 15.52, 30.18], [1.65, 13.01, 29.55], [2.02, 2.4, 28.94], [3.57, 6.49, 29.02], [1.9, 8.35, 28.54], [3.36, 11.75, 28.19], [3.65, 4.03, 28.04], [3.35, 13.79, 27.85], [3.72, 1.13, 27.65], [1.9, 6.83, 27.12]], "relaxed_positions_A": [[1.02, 5.95, 7.12], [6.24, 0.71, 8.04], [3.72, 6.45, 8.19], [3.68, 1.98, 8.34], [4.6, 0.34, 8.74], [1.32, 2.09, 8.81], [4.6, 4.28, 8.86], [1.4, 6.05, 8.81], [2.26, 4.34, 9.21], [2.06, 0.06, 9.51], [6.43, 5.66, 9.54], [6.09, 2.66, 10.12], [4.58, 7.86, 10.57], [4.19, 4.61, 11.13], [1.89, 2.53, 11.16], [1.67, 5.93, 11.52], [2.47, 4.25, 11.79], [5.97, 6.25, 11.85], [2.82, 0.37, 11.93], [6.27, 2.35, 11.95], [0.35, 0.68, 12.36], [0.12, 4.04, 12.57], [4.56, 2.08, 12.57], [3.99, 6.66, 13.27], [2.69, 4.02, 13.62], [2.36, 0.85, 14.28], [-0.17, 6.6, 14.28], [6.55, 2.22, 14.55], [0.63, 0.53, 14.86], [4.09, 2.49, 14.96], [0.73, 4.44, 15.0], [4.19, 6.39, 15.1], [5.03, 4.71, 15.41], [5.0, 0.32, 15.68], [2.47, 6.07, 15.68], [2.14, 2.9, 16.34], [0.84, 0.27, 16.69], [0.27, 4.9, 17.35], [4.74, 2.85, 17.35], [4.46, 6.26, 17.62], [5.3, 4.58, 17.93], [2.01, 6.53, 18.02], [5.64, 0.68, 18.07], [2.34, 2.64, 18.16], [3.18, 0.95, 18.48], [2.91, 4.37, 18.75], [0.62, 2.32, 18.75], [0.05, 6.95, 19.41], [5.5, 4.31, 19.75], [5.19, 1.05, 20.46], [2.62, 6.91, 20.44], [2.62, 2.47, 20.7], [3.48, 0.81, 21.11], [0.15, 2.76, 21.09], [3.54, 4.71, 21.13], [0.3, 6.69, 21.22], [1.08, 4.98, 21.5], [1.06, 0.6, 21.9], [5.32, 6.34, 21.81], [4.89, 3.09, 22.38], [3.62, 0.48, 22.95], [3.08, 5.3, 23.43], [0.85, 3.08, 23.43], [0.54, 6.59, 23.74], [1.35, 4.86, 24.07], [4.93, 6.71, 24.07], [1.6, 1.08, 24.27], [5.06, 2.84, 24.22], [5.95, 1.19, 24.61], [5.75, 4.52, 24.76], [3.38, 2.58, 24.85], [1.71, 4.89, 25.79], [0.79, 13.75, 7.12], [6.0, 8.51, 8.04], [3.49, 14.25, 8.19], [3.45, 9.78, 8.34], [4.37, 8.14, 8.74], [1.08, 9.89, 8.81], [4.36, 12.08, 8.86], [1.17, 13.85, 8.81], [2.02, 12.14, 9.21], [1.83, 7.86, 9.51], [6.19, 13.46, 9.54], [5.86, 10.46, 10.12], [4.82, 0.06, 10.57], [3.95, 12.41, 11.13], [1.65, 10.33, 11.16], [1.44, 13.73, 11.52], [2.23, 12.05, 11.79], [5.73, 14.05, 11.85], [2.59, 8.17, 11.93], [6.04, 10.15, 11.95], [0.11, 8.48, 12.36], [-0.12, 11.84, 12.57], [4.32, 9.88, 12.57], [3.75, 14.46, 13.27], [2.45, 11.82, 13.62], [2.12, 8.65, 14.28], [-0.41, 14.4, 14.28], [6.31, 10.02, 14.55], [0.4, 8.33, 14.86], [3.86, 10.29, 14.96], [0.5, 12.24, 15.0], [3.96, 14.19, 15.1], [4.8, 12.51, 15.41], [4.76, 8.12, 15.68], [2.23, 13.87, 15.68], [1.9, 10.7, 16.34], [0.6, 8.07, 16.69], [0.03, 12.7, 17.35], [4.5, 10.65, 17.35], [4.23, 14.06, 17.62], [5.07, 12.38, 17.93], [1.77, 14.33, 18.02], [5.4, 8.48, 18.07], [2.11, 10.44, 18.16], [2.95, 8.75, 18.48], [2.67, 12.17, 18.75], [0.38, 10.12, 18.75], [-0.19, 14.75, 19.41], [5.27, 12.11, 19.75], [4.95, 8.9, 20.43], [2.39, 14.73, 20.47], [2.39, 10.3, 20.69], [3.22, 8.62, 21.04], [-0.09, 10.59, 21.09], [3.3, 12.53, 21.18], [0.04, 14.5, 21.22], [0.85, 12.82, 21.52], [0.85, 8.43, 21.83], [5.09, 14.13, 21.91], [4.67, 10.9, 22.43], [3.41, 8.29, 22.87], [2.85, 13.08, 23.5], [0.64, 10.88, 23.43], [0.3, 14.4, 23.97], [1.11, 12.64, 24.17], [4.69, 14.48, 24.19], [1.43, 8.86, 24.18], [4.88, 10.59, 24.26], [5.81, 8.96, 24.65], [5.51, 12.26, 24.86], [3.25, 10.2, 24.97], [1.51, 12.46, 25.85], [0.23, 3.06, 43.26], [5.19, 8.56, 42.63], [5.09, 11.54, 42.52], [5.25, 5.69, 42.38], [5.07, 13.6, 42.23], [0.25, 1.46, 41.96], [5.31, 3.26, 41.39], [0.14, 7.29, 41.4], [0.01, 12.37, 40.82], [0.07, 9.84, 40.2], [0.24, 4.46, 40.04], [-0.05, 14.73, 39.73], [5.19, 7.3, 39.51], [5.36, 1.95, 39.17], [5.08, 12.17, 39.01], [5.14, 9.63, 38.39], [4.99, 14.8, 37.86], [0.29, 3.17, 37.82], [5.34, 5.0, 37.3], [0.09, 8.43, 36.96], [0.36, 0.77, 36.81], [0.06, 10.49, 36.71], [-0.05, 13.51, 36.63], [5.36, 3.42, 35.97], [0.16, 6.36, 34.4], [5.09, 11.88, 33.74], [4.99, 14.88, 33.65], [5.16, 9.02, 33.56], [5.43, 1.35, 33.41], [0.18, 4.79, 33.07], [5.23, 6.61, 32.55], [0.05, 10.59, 32.51], [0.38, 0.15, 31.98], [-0.03, 13.21, 31.35], [0.16, 7.83, 31.2], [0.33, 2.47, 30.86], [5.09, 10.64, 30.64], [5.27, 5.32, 30.34], [4.98, 15.55, 30.16], [5.03, 13.01, 29.55], [5.37, 2.49, 29.0], [0.22, 6.5, 28.98], [5.26, 8.3, 28.35], [-0.05, 11.77, 28.15], [0.25, 4.07, 28.03], [-0.06, 13.82, 27.85], [0.38, 1.2, 27.71], [5.28, 6.63, 27.14], [3.61, 3.06, 43.26], [1.81, 8.56, 42.63], [1.71, 11.54, 42.52], [1.87, 5.69, 42.38], [1.69, 13.6, 42.23], [3.63, 1.46, 41.96], [1.93, 3.26, 41.39], [3.52, 7.29, 41.4], [3.39, 12.37, 40.82], [3.45, 9.84, 40.2], [3.62, 4.46, 40.04], [3.33, 14.73, 39.73], [1.81, 7.3, 39.51], [1.98, 1.95, 39.17], [1.7, 12.17, 39.01], [1.76, 9.63, 38.39], [1.61, 14.8, 37.86], [3.67, 3.17, 37.82], [1.96, 5.0, 37.3], [3.47, 8.43, 36.96], [3.74, 0.77, 36.81], [3.44, 10.49, 36.71], [3.33, 13.51, 36.63], [1.98, 3.42, 35.97], [3.54, 6.36, 34.4], [1.71, 11.88, 33.74], [1.61, 14.88, 33.65], [1.78, 9.02, 33.56], [2.06, 1.35, 33.41], [3.56, 4.79, 33.07], [1.85, 6.61, 32.55], [3.43, 10.59, 32.51], [3.76, 0.15, 31.98], [3.33, 13.21, 31.35], [3.54, 7.82, 31.2], [3.71, 2.47, 30.86], [1.72, 10.66, 30.65], [1.89, 5.3, 30.34], [1.6, 15.54, 30.16], [1.65, 13.01, 29.53], [2.0, 2.49, 28.99], [3.56, 6.5, 28.97], [1.89, 8.33, 28.48], [3.36, 11.77, 28.13], [3.64, 4.08, 28.0], [3.35, 13.82, 27.83], [3.74, 1.19, 27.75], [1.88, 6.76, 27.07]], "largest_force_eV_per_A": 0.064}, "run_times": ["structure search with the learned potential PET-MAD and D3 (240 atoms): 518 s on 16 vCPUs (Intel Xeon).", "r²SCAN+rVV10 potentials and edges of a bulk crystal in our DFT code (12 atoms): 7 s on 16 vCPUs (AMD EPYC).", "HSE06 band edges of a bulk crystal in our DFT code (12 atoms): 40 s on 16 vCPUs (AMD EPYC).", "r²SCAN+rVV10 relaxation of a slab in our DFT code, 3 runs (96 to 240 atoms): 96 to 2,412 s each on 16 vCPUs (AMD EPYC, Intel Xeon).", "r²SCAN+rVV10 single point of a slab in our DFT code (240 atoms): 367 s on 60 vCPUs (Intel Xeon).", "r²SCAN+rVV10 single point of a slab in our DFT code, 2 runs (96 to 144 atoms): 95 to 128 s each on 16 vCPUs (Intel Xeon)."]}